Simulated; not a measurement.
{"subject": "Diffusion of Si along the coincidence interface of Cu(111) with Si-terminated 3C-SiC(111)", "series": ["Solutes and the host's own atoms diffusing along the coincidence interface of Cu(111) with Si-terminated 3C-SiC(111), in which the moving element changes", "Diffusion of Si along interfaces of Cu (fcc), in which the liner or cap changes"], "method": "Plane-wave PAW r²SCAN, at a cutoff of 450 eV, with no spin–orbit coupling, zero-point energy, tunnelling or entropy. The periodic cell has 163 sites and one defect, 9.1 Å from its images. Its size is fixed, as are the atoms at its second interface, 14.4 Å away through the Cu and 10.3 Å on the other side. The perfect crystal's cell has 108 sites, and meshes that are about as dense. A learned potential proposed the defect's forms and the hops between them, some of several atoms at once, from 4.5 Å into the Cu, where heights are negative, to 1.0 Å beyond the interface. The guest wasn't tried on the sites of the SiC or inside that, where it may lie lower. An optimiser of ours then relaxed on r²SCAN's forces the forms that might be lowest, and the forms and saddles of the lowest routes, aiming at 0.03 eV/Å, on 6 k-points and with a Gaussian smearing of 0.25 eV. Those runs had no spin. It passed by those of the host's hops that the potential, corrected by the case's DFT results, put about 0.3 eV or more under their route's top. Hops in which atoms pass from site to site in a ring round the cell were left out. Each relaxed hop was traced from end to end, in steps that move no atom by more than about 1 Å, so a short one may have no points but its ends and its top. No frequencies were calculated. Each energy is a single point on 34 k-points, with a search for lower electronic states, extrapolated from a smearing of 0.15 eV. There the program solves a few k-points and interpolates to the rest, and the search's trials take a coarser mesh. The other methods are such single points on r²SCAN's deciding structures, on 34 k-points, scaled to their own volume of Cu: PBEsol (390 eV, lengths × 0.9964) and RPBE (390 eV, lengths × 1.0269). Lengths, charges and moments are r²SCAN's. A route is a chain of hops that carries Si on without end, at least partly along the named direction, and its migration barrier is its highest point over that defect's lowest form. A guest and its vacancy or extra atom travel together, within about half the cell's width, so routes on which they part are left out. Each activation energy counts from the lowest state in its own cell, so where the interface binds the mover it can have a higher one than the crystal and still carry more. An activation energy adds the cost of forming that defect from the lowest state of Si in the same cell, with the host's atoms taken from or given to the perfect crystal.", "known_errors": "In random cases without a gap, a second search, twice as hard and on another potential, changed the easiest direction's value by 0.03 eV on average (2% of the mean value), and by over 0.1 eV in 4 of 32, and the other direction's by 0.02 eV on average (1% of the mean value), and by over 0.1 eV in 3 of 32. In tests, mostly of metals' grain boundaries, a new search in a cell of about twice the area changed the easiest direction's value by 0.15 eV on average (8% of the mean value), and by over 0.1 eV in 7 of 12, and the other direction's by 0.13 eV on average (6% of the mean value), and by over 0.1 eV in 3 of 11. One ordered boundary or interface at 0 K isn't a real one, which is more disordered and has many routes.", "lab_check": "This sort missed its lab check, of activation energies along wires' interfaces. Differences between liners or caps were off by 0.39 eV, or 128% of their measured size. Real liners and caps are often amorphous, and ours are crystals.", "clean_interface": {"method": "r²SCAN", "surface_cells_of_wire_and_partner": [13, 9], "angle_between_their_shortest_lattice_vectors_deg": 13.9, "wire_strain_percent": 0, "partner_principal_strains_percent": [-1.4, -1.4], "wire_thickness_A": 14.4, "partner_thickness_A": 10.3, "wire_atoms_in_a_full_layer": 13, "wire_atoms_added_at_the_interface": 0, "wires_outer_layers": [{"atoms": 13, "spacing_from_the_partners_first_layer_A": 2.2}], "pairs_across_the_interface": {"Cu-C": {"shortest_A": 2.81}, "Cu-Si": {"shortest_A": 2.33, "within_2.92_A": {"pairs_per_nm2": 26.4, "mean_A": 2.55}}}, "work_of_separation_J_m2": 3.3, "work_of_parting_one_layer_within_the_wire_J_m2": 2.95, "found_by": "learned potentials' searches over translations and the number of the wire's atoms, with the lowest forms relaxed in r²SCAN. The orientation and termination were chosen, and the interface was kept sharp."}, "doubts": ["Some of these results are doubtful; see the notes after them."], "in_the_perfect_crystal": [{"defect": "Si on a site", "searched": {"PET-MAD": {"starts": 5, "forms": 1}, "r²SCAN": {"forms": 1}}, "forms": [{"form": "A", "Si": {"neighbours_A": {"Cu": [2.52, 2.52, 2.52, 2.52, 2.52, 2.52, 2.52, 2.52, 2.52, 2.52, 2.52, 2.52]}, "next_atom_beyond_those_A": 3.6, "Voronoi_volume_A3": 11.3, "from_the_nearest_Cu_site_A": 0.0, "Bader_charge_e": 0.1}, "over_the_lowest_form_eV": {"r²SCAN": 0.0}}], "lowest_form_over_the_lowest_state_of_Si_here_eV": {"r²SCAN": 0.0, "PBEsol": 0.0, "RPBE": 0.0}}, {"defect": "Si in place of Cu, with one Cu vacancy", "searched": {"PET-MAD": {"starts": 20, "forms": 6, "paths": 10}, "r²SCAN": {"forms": 3, "paths": 2}}, "forms": [{"form": "A", "Si": {"neighbours_A": {"Cu": [2.48, 2.48, 2.48, 2.48, 2.51, 2.52, 2.52, 2.52, 2.52, 2.52, 2.53]}, "next_atom_beyond_those_A": 3.58, "Voronoi_volume_A3": 11.9, "from_the_nearest_Cu_site_A": 0.01, "Bader_charge_e": 0.11}, "emptiest_Cu_site_before_it_was_emptied": {"neighbours_A": {"Cu": [2.53, 2.53, 2.53, 2.53, 2.53, 2.53, 2.53, 2.53, 2.53, 2.53, 2.53, 2.53]}, "next_atom_beyond_those_A": 3.58, "Voronoi_volume_A3": 11.4}, "nearest_atom_to_that_site_now_A": 2.47, "Si_to_that_A": 2.52, "over_the_lowest_form_eV": {"r²SCAN": 0.0}}, {"form": "B", "Si": {"neighbours_A": {"Cu": [2.5, 2.5, 2.5, 2.5, 2.51, 2.51, 2.52, 2.52, 2.53, 2.53, 2.53, 2.53]}, "next_atom_beyond_those_A": 3.6, "Voronoi_volume_A3": 11.3, "from_the_nearest_Cu_site_A": 0.03, "Bader_charge_e": 0.09}, "emptiest_Cu_site_before_it_was_emptied": {"neighbours_A": {"Cu": [2.53, 2.53, 2.53, 2.53, 2.53, 2.53, 2.53, 2.53, 2.53, 2.53, 2.53, 2.53]}, "next_atom_beyond_those_A": 3.58, "Voronoi_volume_A3": 11.4}, "nearest_atom_to_that_site_now_A": 2.49, "Si_to_that_A": 3.54, "over_the_lowest_form_eV": {"r²SCAN": 0.04}}], "lowest_form_over_the_lowest_state_of_Si_here_eV": {"r²SCAN": 1.04, "PBEsol": 1.14, "RPBE": 0.91}, "main_hops": [{"hop": 1, "between_forms": ["A", "A"], "atoms_that_move_A": [["Cu", 2.42]], "Cu_at_the_top": {"neighbours_A": {"Si": [2.29], "Cu": [2.33, 2.35, 2.36, 2.67, 2.67, 2.76, 2.76]}, "next_atom_beyond_those_A": 3.26, "Voronoi_volume_A3": 14.3, "Bader_charge_e": 0.02}, "top_over_its_two_ends_eV": {"r²SCAN": [0.69, 0.69]}, "top_over_the_lowest_form_eV": {"r²SCAN": 0.69}}, {"hop": 2, "between_forms": ["A", "A"], "atoms_that_move_A": [["Si", 2.52]], "Si_at_the_top": {"neighbours_A": {"Cu": [2.28, 2.29, 2.29, 2.29, 2.72, 2.72, 2.72, 2.73]}, "next_atom_beyond_those_A": 3.33, "Voronoi_volume_A3": 14.1, "Bader_charge_e": 0.31}, "top_over_its_two_ends_eV": {"r²SCAN": [0.77, 0.77]}, "top_over_the_lowest_form_eV": {"r²SCAN": 0.77}}], "lowest_route_in_any_direction": {"hops_in_a_repeat": 4, "repeat_A": 2.53, "highest_hop": 2, "migration_barrier_eV": {"r²SCAN": 0.77, "PBEsol": 0.73, "RPBE": 0.65}}}, {"defect": "Si as an interstitial, or on a site beside an interstitial Cu atom", "not_calculated": "The learned potential put this defect's forms, and any routes that it found, over 1 eV above another's."}], "at_the_interface": [{"defect": "Si on a site", "searched": {"PET-MAD": {"starts": 26, "forms": 10}, "r²SCAN": {"forms": 4}}, "forms": [{"form": "A", "Si": {"height_A": -1.23, "neighbours_A": {"Si": [2.4], "Cu": [2.46, 2.46, 2.46, 2.52, 2.52, 2.52, 2.55, 2.55, 2.55]}, "next_atom_beyond_those_A": 3.47, "Voronoi_volume_A3": 12.1, "from_the_nearest_Cu_site_A": 0.01, "Bader_charge_e": -0.12}, "over_the_lowest_form_eV": {"r²SCAN": 0.0}}], "lowest_form_over_the_lowest_state_of_Si_here_eV": {"r²SCAN": 0.0, "PBEsol": 0.0, "RPBE": 0.0}}, {"defect": "Si in place of Cu, with one Cu vacancy", "searched": {"PET-MAD": {"starts": 240, "forms": 210, "paths": 454}, "r²SCAN": {"forms": 31, "paths": 18, "further_tops_looked_at": 14}}, "forms": [{"form": "A", "Si": {"height_A": -1.23, "neighbours_A": {"Cu": [2.39, 2.44, 2.51, 2.51, 2.51, 2.53, 2.54, 2.58], "Si": [2.43]}, "next_atom_beyond_those_A": 3.33, "Voronoi_volume_A3": 13.4, "from_the_nearest_Cu_site_A": 0.15, "Bader_charge_e": -0.03}, "emptiest_Cu_site_before_it_was_emptied": {"height_A": -1.0, "neighbours_A": {"Cu": [2.47, 2.52, 2.52, 2.54, 2.56, 2.58, 2.6, 2.62, 2.62], "Si": [2.57, 2.69, 3.07], "C": [2.81]}, "next_atom_beyond_those_A": 3.63, "Voronoi_volume_A3": 12.4}, "nearest_atom_to_that_site_now_A": 2.34, "Si_to_that_A": 2.34, "over_the_lowest_form_eV": {"r²SCAN": 0.0}}, {"form": "B", "Si": {"height_A": -1.23, "neighbours_A": {"Si": [2.4], "Cu": [2.45, 2.45, 2.47, 2.5, 2.52, 2.55, 2.55, 2.57, 2.57]}, "next_atom_beyond_those_A": 3.46, "Voronoi_volume_A3": 12.1, "from_the_nearest_Cu_site_A": 0.05, "Bader_charge_e": -0.1}, "emptiest_Cu_site_before_it_was_emptied": {"height_A": -1.07, "neighbours_A": {"Cu": [2.47, 2.51, 2.51, 2.54, 2.55, 2.56, 2.57, 2.57, 2.58], "Si": [2.6, 2.74]}, "next_atom_beyond_those_A": 3.11, "Voronoi_volume_A3": 12.4}, "nearest_atom_to_that_site_now_A": 2.42, "Si_to_that_A": 4.34, "over_the_lowest_form_eV": {"r²SCAN": 0.01}}, {"form": "C", "Si": {"height_A": -1.24, "neighbours_A": {"Si": [2.4], "Cu": [2.45, 2.45, 2.46, 2.52, 2.53, 2.54, 2.54, 2.54, 2.6]}, "next_atom_beyond_those_A": 3.46, "Voronoi_volume_A3": 12.1, "from_the_nearest_Cu_site_A": 0.03, "Bader_charge_e": -0.1}, "emptiest_Cu_site_before_it_was_emptied": {"height_A": -1.0, "neighbours_A": {"Cu": [2.47, 2.52, 2.52, 2.54, 2.56, 2.58, 2.6, 2.62, 2.62], "Si": [2.57, 2.69, 3.07], "C": [2.81]}, "next_atom_beyond_those_A": 3.63, "Voronoi_volume_A3": 12.4}, "nearest_atom_to_that_site_now_A": 2.43, "Si_to_that_A": 4.35, "over_the_lowest_form_eV": {"r²SCAN": 0.02}}, {"form": "D", "Si": {"height_A": -3.22, "neighbours_A": {"Cu": [2.45, 2.48, 2.48, 2.48, 2.51, 2.51, 2.51, 2.53, 2.53, 2.54, 2.57]}, "next_atom_beyond_those_A": 3.53, "Voronoi_volume_A3": 12.1, "from_the_nearest_Cu_site_A": 0.02, "Bader_charge_e": 0.05}, "emptiest_Cu_site_before_it_was_emptied": {"height_A": -3.2, "neighbours_A": {"Cu": [2.5, 2.51, 2.52, 2.52, 2.52, 2.52, 2.53, 2.53, 2.54, 2.54, 2.56, 2.58]}, "next_atom_beyond_those_A": 3.51, "Voronoi_volume_A3": 11.4}, "nearest_atom_to_that_site_now_A": 2.45, "Si_to_that_A": 2.52, "over_the_lowest_form_eV": {"r²SCAN": 0.3}}, {"form": "E", "Si": {"height_A": -1.2, "neighbours_A": {"Cu": [2.4, 2.43, 2.45, 2.47, 2.47, 2.52, 2.52, 2.58], "Si": [2.64]}, "next_atom_beyond_those_A": 2.99, "Voronoi_volume_A3": 13.0, "from_the_nearest_Cu_site_A": 0.22, "Bader_charge_e": 0.08}, "emptiest_Cu_site_before_it_was_emptied": {"height_A": -1.0, "neighbours_A": {"Cu": [2.47, 2.52, 2.52, 2.54, 2.56, 2.58, 2.6, 2.62, 2.62], "Si": [2.57, 2.69, 3.07], "C": [2.81]}, "next_atom_beyond_those_A": 3.63, "Voronoi_volume_A3": 12.4}, "nearest_atom_to_that_site_now_A": 2.28, "Si_to_that_A": 2.68, "over_the_lowest_form_eV": {"r²SCAN": 0.36}}, {"form": "F", "Si": {"height_A": -3.21, "neighbours_A": {"Cu": [2.47, 2.48, 2.48, 2.48, 2.49, 2.49, 2.52, 2.52, 2.53, 2.58, 2.6]}, "next_atom_beyond_those_A": 3.51, "Voronoi_volume_A3": 12.1, "from_the_nearest_Cu_site_A": 0.03, "Bader_charge_e": 0.08}, "emptiest_Cu_site_before_it_was_emptied": {"height_A": -3.24, "neighbours_A": {"Cu": [2.49, 2.49, 2.51, 2.51, 2.52, 2.52, 2.52, 2.52, 2.54, 2.54, 2.55, 2.57]}, "next_atom_beyond_those_A": 3.52, "Voronoi_volume_A3": 11.4}, "nearest_atom_to_that_site_now_A": 2.43, "Si_to_that_A": 2.55, "over_the_lowest_form_eV": {"r²SCAN": 0.37}}, {"form": "G", "Si": {"height_A": -1.26, "neighbours_A": {"Cu": [2.36, 2.46, 2.46, 2.47, 2.48, 2.49, 2.55, 2.61], "Si": [2.61]}, "next_atom_beyond_those_A": 3.16, "Voronoi_volume_A3": 13.2, "from_the_nearest_Cu_site_A": 0.38, "Bader_charge_e": 0.06}, "emptiest_Cu_site_before_it_was_emptied": {"height_A": -3.18, "neighbours_A": {"Cu": [2.49, 2.51, 2.52, 2.52, 2.52, 2.53, 2.53, 2.54, 2.54, 2.55, 2.57, 2.62]}, "next_atom_beyond_those_A": 3.51, "Voronoi_volume_A3": 11.5}, "nearest_atom_to_that_site_now_A": 2.25, "Si_to_that_A": 2.49, "over_the_lowest_form_eV": {"r²SCAN": 0.55}}], "lowest_form_over_the_lowest_state_of_Si_here_eV": {"r²SCAN": 1.02, "PBEsol": 1.1, "RPBE": 0.93}, "main_hops": [{"hop": 1, "between_forms": ["one that isn't listed", "one that isn't listed"], "atoms_that_move_A": [["Si", 2.42]], "Si_at_the_top": {"height_A": -2.24, "neighbours_A": {"Cu": [2.28, 2.29, 2.3, 2.3, 2.61, 2.63, 2.77, 2.81]}, "next_atom_beyond_those_A": 3.2, "Voronoi_volume_A3": 14.1, "Bader_charge_e": 0.25}, "top_over_the_lowest_form_eV": {"r²SCAN": 0.95}}, {"hop": 2, "between_forms": ["one that isn't listed", "one that isn't listed"], "atoms_that_move_A": [["Si", 2.15]], "Si_at_the_top": {"height_A": -2.17, "neighbours_A": {"Cu": [2.27, 2.29, 2.33, 2.35, 2.59, 2.74, 2.82, 2.85]}, "next_atom_beyond_those_A": 3.16, "Voronoi_volume_A3": 14.4, "Bader_charge_e": 0.22}, "top_over_the_lowest_form_eV": {"r²SCAN": 0.95}}, {"hop": 3, "between_forms": ["G", "E"], "atoms_that_move_A": [["Cu", 2.49]], "Cu_at_the_top": {"height_A": -2.06, "neighbours_A": {"Si": [2.33], "Cu": [2.33, 2.39, 2.41, 2.63, 2.71, 2.72, 2.79]}, "next_atom_beyond_those_A": 3.21, "Voronoi_volume_A3": 14.7, "Bader_charge_e": 0.04}, "top_over_its_two_ends_eV": {"r²SCAN": [0.42, 0.62]}, "top_over_the_lowest_form_eV": {"r²SCAN": 0.97}}, {"hop": 4, "between_forms": ["D", "F"], "atoms_that_move_A": [["Si", 2.55]], "Si_at_the_top": {"height_A": -3.25, "neighbours_A": {"Cu": [2.29, 2.29, 2.3, 2.3, 2.61, 2.65, 2.66, 2.69]}, "next_atom_beyond_those_A": 3.26, "Voronoi_volume_A3": 13.8, "Bader_charge_e": 0.24}, "top_over_its_two_ends_eV": {"r²SCAN": [0.67, 0.6]}, "top_over_the_lowest_form_eV": {"r²SCAN": 0.97}}], "lowest_route_along_[-101]": {"hops_in_a_repeat": 30, "repeat_A": {"[-101]": 8.85, "[1-21]": 2.19}, "highest_hop": 4, "migration_barrier_eV": {"r²SCAN": 0.97, "PBEsol": 0.98, "RPBE": 0.84}}, "lowest_route_along_[1-21]": {"hops_in_a_repeat": 30, "repeat_A": {"[-101]": 8.85, "[1-21]": 2.19}, "highest_hop": 4, "migration_barrier_eV": {"r²SCAN": 0.97, "PBEsol": 0.98, "RPBE": 0.84}}}, {"defect": "Si as an interstitial, or on a site beside an interstitial Cu atom", "searched": {"PET-MAD": {"starts": 225, "forms": 75, "paths": 806}, "r²SCAN": {"forms": 13, "paths": 10, "further_tops_looked_at": 31}}, "forms": [{"form": "A", "Si": {"height_A": -1.41, "neighbours_A": {"Cu": [2.18, 2.28, 2.32, 2.35, 2.36, 2.49, 2.51, 2.53], "Si": [2.73]}, "next_atom_beyond_those_A": 3.01, "Voronoi_volume_A3": 11.3, "from_the_nearest_Cu_site_A": 0.32, "Bader_charge_e": 0.28}, "Cu_atom_farthest_off_a_site": {"height_A": -0.2, "neighbours_A": {"C": [2.03], "Si": [2.18, 2.22, 2.31, 2.37], "Cu": [2.19, 2.27]}, "next_atom_beyond_those_A": 2.66, "Voronoi_volume_A3": 10.6, "from_the_nearest_Cu_site_A": 1.46}, "Si_to_that_A": 2.18, "host_atoms_well_off_their_sites": 1, "over_the_lowest_form_eV": {"r²SCAN": 0.0}}, {"form": "B", "Si": {"height_A": -1.62, "neighbours_A": {"Cu": [2.14, 2.24, 2.25, 2.27, 2.31, 2.53, 2.54, 2.61, 2.68]}, "next_atom_beyond_those_A": 2.96, "Voronoi_volume_A3": 10.7, "from_the_nearest_Cu_site_A": 0.87, "Bader_charge_e": 0.45}, "Cu_atom_farthest_off_a_site": {"height_A": -0.19, "neighbours_A": {"C": [2.03], "Si": [2.14, 2.23, 2.33, 2.34], "Cu": [2.27, 2.28]}, "next_atom_beyond_those_A": 2.7, "Voronoi_volume_A3": 10.6, "from_the_nearest_Cu_site_A": 1.28}, "Si_to_that_A": 2.14, "host_atoms_well_off_their_sites": 1, "over_the_lowest_form_eV": {"r²SCAN": 0.0}}, {"form": "C", "Si": {"height_A": -1.52, "neighbours_A": {"Cu": [2.15, 2.27, 2.28, 2.31, 2.33, 2.44, 2.6, 2.67]}, "next_atom_beyond_those_A": 2.84, "Voronoi_volume_A3": 11.1, "from_the_nearest_Cu_site_A": 0.67, "Bader_charge_e": 0.39}, "Cu_atom_farthest_off_a_site": {"height_A": -0.16, "neighbours_A": {"C": [2.01], "Si": [2.15, 2.24, 2.29, 2.33], "Cu": [2.21, 2.35, 2.43]}, "next_atom_beyond_those_A": 3.13, "Voronoi_volume_A3": 10.4, "from_the_nearest_Cu_site_A": 1.57}, "Si_to_that_A": 2.15, "host_atoms_well_off_their_sites": 1, "over_the_lowest_form_eV": {"r²SCAN": 0.1}}], "lowest_form_over_the_lowest_state_of_Si_here_eV": {"r²SCAN": 2.16, "PBEsol": 2.15, "RPBE": 1.73}, "main_hops": [{"hop": 1, "between_forms": ["A", "C"], "atoms_that_move_A": [["Si", 2.46], ["Cu", 2.07], ["Cu", 1.59], ["Cu", 0.9]], "Si_at_the_top": {"height_A": -1.6, "neighbours_A": {"Cu": [2.14, 2.18, 2.19, 2.29, 2.3, 2.37, 2.48]}, "next_atom_beyond_those_A": 3.04, "Voronoi_volume_A3": 10.9, "Bader_charge_e": 0.63}, "top_over_its_two_ends_eV": {"r²SCAN": [0.94, 0.85]}, "top_over_the_lowest_form_eV": {"r²SCAN": 0.94}}], "lowest_route_along_[-101]": {"hops_in_a_repeat": 8, "repeat_A": {"[-101]": 8.85, "[1-21]": 2.19}, "highest_hop": 1, "migration_barrier_eV": {"r²SCAN": 0.94, "PBEsol": 0.97, "RPBE": 0.79}}, "lowest_route_along_[1-21]": {"hops_in_a_repeat": 8, "repeat_A": {"[-101]": 8.85, "[1-21]": 2.19}, "highest_hop": 1, "migration_barrier_eV": {"r²SCAN": 0.94, "PBEsol": 0.97, "RPBE": 0.79}}}], "result": {"in the perfect crystal": {"carried_in_r²SCAN_by": "Si in place of Cu, with one Cu vacancy", "activation_energy_eV": {"r²SCAN": 1.82, "PBEsol": 1.87, "RPBE": 1.56}}, "along [-101]": {"carried_in_r²SCAN_by": "Si in place of Cu, with one Cu vacancy", "activation_energy_eV": {"r²SCAN": 1.99, "PBEsol": 2.08, "RPBE": 1.77}}, "along [1-21]": {"carried_in_r²SCAN_by": "Si in place of Cu, with one Cu vacancy", "activation_energy_eV": {"r²SCAN": 1.99, "PBEsol": 2.08, "RPBE": 1.77}}, "segregation_energy_eV_negative_if_bound": {"r²SCAN": -0.34, "PBEsol": -0.25, "RPBE": -0.33}, "easiest_top_over_the_lowest_state_in_the_perfect_crystal_eV": {"r²SCAN": 1.65, "PBEsol": 1.82, "RPBE": 1.43}, "easiest_direction_less_the_perfect_crystal_eV": {"r²SCAN": 0.18, "PBEsol": 0.21, "RPBE": 0.21}, "agreement": "The methods agree on the sign. In r²SCAN, PBEsol and RPBE the activation energy is higher along the interface. They span 0.03 eV, or 14% of the largest.", "with_the_segregation_energy_counted": {"about": "That difference plus the segregation energy is the change in the activation energy of the flux of Si, while it's dilute and in equilibrium with the perfect crystal. A strongly bound one soon fills its sites, and then gains less.", "easiest_direction_less_the_perfect_crystal_eV": {"r²SCAN": -0.17, "PBEsol": -0.04, "RPBE": -0.13}, "agreement": "In r²SCAN and RPBE that flux has a lower activation energy along the interface. In PBEsol the difference is within 0.05 eV of zero. They span 0.13 eV, or 76% of the largest."}, "log10_rates": {"about": "The common logarithm of (kT/h) exp(−E/kT), per second, with that activation energy as E. The prefactor is assumed, and entropies and correlation are left out, so it may be off by a few powers of ten.", "at_100_C": {"easiest direction": {"r²SCAN": -14.0, "PBEsol": -15.2, "RPBE": -11.0, "spread": 4.2}, "perfect crystal": {"r²SCAN": -11.7, "PBEsol": -12.4, "RPBE": -8.2, "spread": 4.2}}, "at_400_C": {"easiest direction": {"r²SCAN": -1.8, "PBEsol": -2.4, "RPBE": -0.1, "spread": 2.3}, "perfect crystal": {"r²SCAN": -0.5, "PBEsol": -0.9, "RPBE": 1.5, "spread": 2.4}}}}, "structures": {"of": "Si in place of Cu, with one Cu vacancy, at the interface, relaxed in r²SCAN", "cell_A": [[8.8487, 2.1895, 0.0], [-6.3205, 6.5684, 0.0], [0.0, 0.0, 24.6907]], "interface_at_z_A": 12.35, "symbols": "Si Si Si Si Si Si Si Si Si C C C C C C C C C Cu Cu Cu Cu Cu Cu Cu Cu Cu Cu Cu Cu Cu Si Si Si Si Si Si Si Si Si C C C C C C C C C Si Si Si Si Si Si Si Si Si C C C C C C C C C Si Si Si Si Si Si Si Si Si C C C C C C C C C Cu Cu Cu Cu Cu Cu Cu Cu Cu Cu Cu Cu Cu Cu Cu Cu Cu Cu Cu Cu Cu Cu Cu Cu Cu Cu Cu Cu Cu Cu Cu Cu Cu Cu Cu Cu Cu Cu Cu Cu Cu Cu Cu Cu Cu Cu Cu Cu Cu Cu Cu Cu Cu Cu Cu Cu Cu Cu Cu Cu Cu Cu Cu Cu Cu Cu Cu Cu Cu Cu Cu Cu Cu Cu Cu Cu Si", "lowest_form_A": [[-2.1, 2.19, 21.06], [-6.31, 6.56, 21.04], [0.85, 2.91, 21.06], [-4.21, 4.38, 21.06], [-3.35, 7.3, 21.06], [3.8, 3.65, 21.06], [-1.25, 5.11, 21.08], [5.92, 1.46, 21.06], [1.69, 5.83, 21.06], [-0.83, 3.4, 21.69], [1.28, 1.2, 21.67], [2.11, 4.13, 21.62], [-2.94, 5.59, 21.69], [4.23, 1.94, 21.62], [5.06, 4.87, 21.62], [0.01, 6.33, 21.69], [7.19, 2.69, 21.67], [2.94, 7.06, 21.67], [5.03, 4.46, 23.58], [3.69, 6.58, 23.55], [-6.31, 6.56, 23.5], [-1.25, 2.24, 23.5], [-2.57, 4.43, 23.49], [-3.74, 6.54, 23.5], [1.32, 2.08, 23.55], [-0.01, 4.31, 23.49], [-1.18, 6.58, 23.49], [3.9, 2.17, 23.58], [2.48, 4.3, 23.58], [1.23, 6.54, 23.5], [6.4, 2.28, 23.55], [2.93, 0.76, 13.45], [-1.26, 5.12, 13.43], [-0.44, 8.02, 13.48], [0.83, 2.96, 13.42], [1.69, 5.88, 13.47], [-6.32, 6.6, 13.46], [3.82, 3.64, 13.42], [-4.2, 4.38, 13.44], [6.75, 4.39, 13.45], [4.21, 1.95, 14.13], [0.0, 6.33, 14.12], [7.16, 2.68, 14.11], [2.13, 4.16, 14.04], [2.96, 7.08, 14.11], [1.25, 1.25, 14.11], [5.07, 4.87, 14.1], [-2.95, 5.62, 14.1], [-0.85, 3.42, 14.12], [-2.95, 5.61, 16.0], [-0.84, 3.42, 16.0], [0.0, 6.33, 16.01], [1.26, 1.23, 16.0], [2.12, 4.15, 15.97], [2.96, 7.07, 16.0], [4.21, 1.95, 16.02], [5.06, 4.87, 16.0], [7.16, 2.68, 16.0], [-1.68, 6.82, 16.64], [0.43, 4.62, 16.63], [1.27, 7.55, 16.63], [2.53, 2.45, 16.62], [3.38, 5.36, 16.62], [-4.63, 6.1, 16.62], [5.48, 3.17, 16.63], [-2.53, 3.9, 16.63], [-0.42, 1.71, 16.63], [-2.52, 3.9, 18.53], [-0.42, 1.71, 18.52], [0.43, 4.62, 18.53], [-4.63, 6.09, 18.52], [2.53, 2.44, 18.52], [3.38, 5.36, 18.52], [-1.68, 6.81, 18.54], [5.48, 3.17, 18.53], [1.27, 7.54, 18.52], [-1.26, 5.11, 19.17], [0.85, 2.91, 19.15], [1.69, 5.84, 19.15], [-3.37, 7.3, 19.15], [3.8, 3.65, 19.14], [-4.21, 4.39, 19.15], [-0.41, 8.03, 19.15], [-2.1, 2.19, 19.15], [-6.31, 6.57, 19.14], [6.33, 3.65, 0.91], [5.06, 5.85, 0.91], [-5.04, 5.84, 0.9], [0.0, 1.44, 0.9], [-1.27, 3.64, 0.88], [-2.5, 5.84, 0.88], [2.56, 1.44, 0.91], [1.27, 3.6, 0.91], [0.03, 5.8, 0.88], [5.11, 1.44, 0.91], [3.81, 3.63, 0.92], [2.54, 5.8, 0.91], [1.29, 8.0, 0.9], [7.61, 2.89, 2.97], [-2.51, 2.9, 2.97], [-3.76, 5.09, 2.97], [1.29, 0.7, 2.97], [0.02, 2.88, 2.97], [-1.24, 5.08, 2.96], [-2.49, 7.27, 2.97], [2.56, 2.88, 2.98], [1.29, 5.07, 2.97], [0.04, 7.26, 2.96], [5.09, 2.89, 2.98], [3.82, 5.08, 2.98], [2.56, 7.27, 2.97], [-2.49, 4.34, 5.04], [-3.75, 6.53, 5.04], [1.3, 2.15, 5.04], [0.04, 4.33, 5.04], [-1.22, 6.52, 5.03], [3.84, 2.14, 5.04], [2.56, 4.32, 5.04], [1.31, 6.51, 5.03], [6.36, 2.14, 5.04], [5.09, 4.34, 5.04], [3.83, 6.53, 5.03], [-6.28, 6.52, 5.02], [-1.24, 2.15, 5.03], [-1.23, 3.59, 7.11], [-2.47, 5.79, 7.1], [2.59, 1.41, 7.1], [1.31, 3.58, 7.12], [0.05, 5.77, 7.09], [5.12, 1.4, 7.11], [3.84, 3.59, 7.13], [2.58, 5.76, 7.09], [1.32, 7.96, 7.08], [6.36, 3.6, 7.1], [5.09, 5.79, 7.11], [-5.01, 5.78, 7.09], [0.04, 1.4, 7.08], [0.04, 2.83, 9.16], [-1.21, 5.02, 9.17], [-2.44, 7.25, 9.18], [2.59, 2.85, 9.21], [1.33, 5.0, 9.19], [0.08, 7.2, 9.14], [5.11, 2.85, 9.21], [3.85, 5.01, 9.2], [2.61, 7.19, 9.13], [7.62, 2.84, 9.11], [-2.5, 2.86, 9.19], [-3.71, 5.07, 9.14], [1.32, 0.67, 9.12], [1.28, 2.14, 11.23], [0.07, 4.28, 11.26], [-1.15, 6.44, 11.27], [3.85, 2.16, 11.38], [6.39, 2.0, 11.23], [5.11, 4.27, 11.35], [3.93, 6.52, 11.18], [-6.27, 6.46, 11.13], [-1.25, 2.08, 11.21], [-2.47, 4.32, 11.28], [-3.71, 6.59, 11.19], [1.42, 6.43, 11.12]], "top_of_the_easiest_route_A": [[-2.1, 2.19, 21.06], [-6.31, 6.56, 21.04], [0.85, 2.91, 21.06], [-4.21, 4.38, 21.06], [-3.35, 7.3, 21.06], [3.8, 3.65, 21.06], [-1.25, 5.11, 21.08], [5.92, 1.46, 21.06], [1.69, 5.83, 21.06], [-0.83, 3.4, 21.69], [1.28, 1.2, 21.67], [2.11, 4.13, 21.62], [-2.94, 5.59, 21.69], [4.23, 1.94, 21.62], [5.06, 4.87, 21.62], [0.01, 6.33, 21.69], [7.19, 2.69, 21.67], [2.94, 7.06, 21.67], [5.03, 4.46, 23.58], [3.69, 6.58, 23.55], [-6.31, 6.56, 23.5], [-1.25, 2.24, 23.5], [-2.57, 4.43, 23.49], [-3.74, 6.54, 23.5], [1.32, 2.08, 23.55], [-0.01, 4.31, 23.49], [-1.18, 6.58, 23.49], [3.9, 2.17, 23.58], [2.48, 4.3, 23.58], [1.23, 6.54, 23.5], [6.4, 2.28, 23.55], [2.95, 0.72, 13.44], [-1.24, 5.09, 13.45], [-0.41, 7.99, 13.41], [0.85, 2.92, 13.45], [1.72, 5.83, 13.46], [-6.3, 6.55, 13.4], [3.81, 3.63, 13.47], [-4.17, 4.36, 13.46], [6.76, 4.36, 13.43], [4.23, 1.92, 14.1], [0.02, 6.31, 14.12], [7.18, 2.64, 14.06], [2.12, 4.12, 14.11], [2.99, 7.05, 14.1], [1.27, 1.21, 14.09], [5.08, 4.85, 14.11], [-2.92, 5.59, 14.11], [-0.84, 3.39, 14.11], [-2.93, 5.59, 16.01], [-0.83, 3.4, 16.01], [0.02, 6.31, 16.0], [1.27, 1.21, 15.99], [2.12, 4.13, 16.01], [2.97, 7.05, 16.0], [4.23, 1.93, 16.0], [5.07, 4.85, 16.01], [7.18, 2.66, 15.98], [-1.67, 6.8, 16.64], [0.43, 4.61, 16.64], [1.28, 7.53, 16.62], [2.54, 2.42, 16.62], [3.39, 5.34, 16.63], [-4.62, 6.08, 16.62], [5.5, 3.15, 16.62], [-2.52, 3.88, 16.64], [-0.41, 1.69, 16.62], [-2.52, 3.89, 18.54], [-0.41, 1.69, 18.51], [0.43, 4.61, 18.54], [-4.62, 6.08, 18.52], [2.54, 2.42, 18.53], [3.38, 5.34, 18.53], [-1.67, 6.8, 18.54], [5.49, 3.16, 18.52], [1.28, 7.53, 18.52], [-1.25, 5.1, 19.17], [0.85, 2.9, 19.15], [1.69, 5.84, 19.15], [-3.36, 7.29, 19.15], [3.8, 3.64, 19.14], [-4.21, 4.38, 19.15], [-0.4, 8.02, 19.15], [-2.09, 2.18, 19.15], [-6.31, 6.56, 19.14], [6.31, 3.68, 0.91], [5.04, 5.88, 0.91], [-5.05, 5.87, 0.91], [-0.01, 1.47, 0.9], [-1.29, 3.67, 0.88], [-2.51, 5.87, 0.89], [2.55, 1.48, 0.92], [1.25, 3.63, 0.91], [0.01, 5.83, 0.88], [5.09, 1.47, 0.91], [3.79, 3.66, 0.92], [2.52, 5.83, 0.91], [1.28, 8.03, 0.9], [7.58, 2.95, 2.96], [-2.54, 2.95, 2.97], [-3.8, 5.15, 2.98], [1.27, 0.76, 2.96], [-0.01, 2.94, 2.97], [-1.27, 5.13, 2.97], [-2.52, 7.32, 2.99], [2.53, 2.95, 2.99], [1.25, 5.12, 2.98], [0.0, 7.31, 2.97], [5.05, 2.95, 2.97], [3.78, 5.14, 2.98], [2.52, 7.32, 2.97], [-2.54, 4.42, 5.05], [-3.79, 6.6, 5.04], [1.27, 2.23, 5.03], [-0.01, 4.42, 5.07], [-1.26, 6.6, 5.08], [3.8, 2.23, 5.05], [2.52, 4.42, 5.06], [1.25, 6.59, 5.04], [6.3, 2.23, 5.0], [5.03, 4.43, 5.02], [3.77, 6.61, 5.05], [-6.32, 6.62, 4.99], [-1.28, 2.24, 5.02], [-1.28, 3.7, 7.12], [-2.54, 5.87, 7.14], [2.54, 1.49, 7.1], [1.26, 3.67, 7.11], [-0.01, 5.91, 7.21], [5.07, 1.5, 7.14], [3.77, 3.7, 7.12], [2.49, 5.91, 7.19], [1.26, 8.11, 6.98], [6.28, 3.72, 7.05], [5.01, 5.88, 7.11], [-5.08, 5.88, 7.09], [-0.0, 1.51, 7.04], [-0.06, 2.88, 9.15], [-1.28, 5.1, 9.22], [-2.49, 7.29, 9.19], [2.53, 2.87, 9.2], [1.24, 4.95, 9.22], [5.02, 2.94, 9.17], [3.73, 5.12, 9.21], [7.52, 2.96, 9.05], [-2.6, 2.94, 9.15], [-3.84, 5.13, 9.16], [1.24, 0.72, 9.1], [1.16, 2.13, 11.21], [-0.09, 4.26, 11.31], [-1.29, 6.45, 11.32], [3.78, 2.1, 11.36], [2.51, 4.26, 11.4], [1.31, 6.38, 11.23], [6.28, 1.94, 11.06], [5.02, 4.28, 11.32], [3.81, 6.53, 11.25], [-6.38, 6.45, 11.03], [-1.39, 2.06, 11.16], [-2.59, 4.33, 11.28], [-3.84, 6.58, 11.18], [1.21, 7.24, 9.1]]}, "notes_on_the_results": {"doubts": ["For Si as an interstitial, or on a site beside an interstitial Cu atom, at the interface: its highest hop along [-101] moves 4 atoms at once, by 7.0 Å in all, in a cell only 9.1 Å wide, so its barrier may depend on that width.", "For Si as an interstitial, or on a site beside an interstitial Cu atom, at the interface: its highest hop along [1-21] moves 4 atoms at once, by 7.0 Å in all, in a cell only 9.1 Å wide, so its barrier may depend on that width."]}, "run_times": ["search for forms and paths on the learned potential PET-MAD, 28 runs (107 to 164 atoms): 3 to 3,763 s each on 8 vCPUs (AMD EPYC, Intel Xeon).", "search for forms and paths on the learned potential PET-MAD, 2 runs (162 to 164 atoms): 1,850 to 7,139 s each on 16 vCPUs (Intel Xeon).", "force constants on the learned potential PET-MAD, from which DFT's optimiser starts, 70 runs (162 to 164 atoms): 43 to 146 s each on 8 vCPUs (AMD EPYC, Intel Xeon).", "r²SCAN relaxations of forms, paths and saddles in the DFT code, 25 runs (107 to 164 atoms): 148 to 1,082 s each on 8 vCPUs (AMD EPYC, AMD EPYC 9755, Intel Xeon).", "r²SCAN single point, with a search for lower electronic states, in the DFT code, 2 runs (108 to 163 atoms): 371 to 964 s each on 16 vCPUs (AMD EPYC, AMD EPYC 9755).", "PBEsol stresses of the perfect crystal, for its lattice, in the DFT code (1 atoms): 4 s on 16 vCPUs (AMD EPYC).", "PBEsol single point, with a search for lower electronic states, in the DFT code (163 atoms): 546 s on 16 vCPUs (Intel Xeon 6975P-C).", "RPBE stresses of the perfect crystal, for its lattice, in the DFT code (1 atoms): 5 s on 16 vCPUs (AMD EPYC).", "RPBE single point, with a search for lower electronic states, in the DFT code (163 atoms): 574 s on 16 vCPUs (AMD EPYC 9755).", "r²SCAN relaxations of forms, paths and saddles in the DFT code, 70 runs (162 to 164 atoms): 9 to 74 s each on one H100.", "r²SCAN single point, with a search for lower electronic states, in the DFT code, 15 runs (162 to 164 atoms): 41 to 52 s each on one H100.", "PBEsol single point, with a search for lower electronic states, in the DFT code, 7 runs (162 to 164 atoms): 24 to 30 s each on one H100.", "RPBE single point, with a search for lower electronic states, in the DFT code, 7 runs (162 to 164 atoms): 24 to 28 s each on one H100.", "r²SCAN single point, with a search for lower electronic states, in the DFT code, 6 runs (107 to 163 atoms): 30 to 45 s each on one H200.", "PBEsol single point, with a search for lower electronic states, in the DFT code (163 atoms): 28 s on one H200.", "RPBE single point, with a search for lower electronic states, in the DFT code (163 atoms): 33 s on one H200.", "PBEsol single point, with a search for lower electronic states, in the DFT code, 5 runs (107 to 108 atoms): 364 to 678 s each on 8 vCPUs (AMD EPYC, AMD EPYC 9755, Intel Xeon).", "RPBE single point, with a search for lower electronic states, in the DFT code, 5 runs (107 to 108 atoms): 389 to 757 s each on 8 vCPUs (AMD EPYC, AMD EPYC 9755, Intel Xeon)."]}